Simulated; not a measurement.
{"property": "segregation of a dopant, solute or vacancy to a planar fault", "host": "Ti", "host_structure": "hcp", "fault": "I2 stacking fault on (0 0 0 1)", "guest": "interstitial C", "series": ["Interstitials at the I2 stacking fault on (0 0 0 1) in hcp Ti"], "definition": "A segregation energy is that of the cell with the guest at a site, less that with it at the reference, 11.6 Å from the fault's middle. A negative one means that the fault binds the guest.", "method": "r²SCAN, with plane waves and PAW, in a fixed periodic cell of 120 sites, in which the faults lie 23 Å apart and the guest 10.2 Å from its images. The learned potential PET-MAD, which knows no charge, relaxed 12 starts, in the empty spheres near the fault and far from it. r²SCAN relaxed every atom from 4 starts, among them the potential's lowest forms, keeping each start's symmetry. The plane waves faded out smoothly about a cutoff of 390 eV, with Gaussian smearing of 0.2 eV, and energies are taken to zero width. It was relaxed on 3×3×1 k-points, and its energy is on 6×6×2. The DFT code's search for lower electronic states ran on each final structure, on the coarser mesh, and included magnetic ones. PBEsol and RPBE repeated the main sites as single points on r²SCAN's structures, at 390 and 390 eV. The structures were scaled by 0.989 for PBEsol and 1.011 for RPBE, which brings the pure host to that functional's own volume. There is no spin–orbit coupling, and no vibration or temperature. Neighbours are listed out to 3.51 Å, or to 1.22 times the nearest one's distance if that is more.", "known_errors": "These segregation energies haven't been checked against measurements. Wider or longer cells, or denser k-meshes, moved the energies of ten substitutional solutes in nonmagnetic elemental metals by 0.005 eV (5%) on average, and at most by 0.02. Larger cells weren't tried in compounds. A search with three times the starts and no symmetry changed one of 13 cases drawn at random, none of them an interstitial, by over 0.01 eV. That was Ni in TiN, by 0.06, which can leave its site in several directions. A metal's expansion is an estimate, corrected by the finer mesh's stress and a guessed stiffness, and can differ by 0.05 Å from its relaxed structure's.", "doubts": ["Some of these results are doubtful; see the notes after them."], "segregation_energy_on_the_lowest_site_found_in_the_fault's_own_layers_eV": {"r2SCAN": -0.194, "PBEsol": -0.171, "RPBE": -0.155}, "agreement": "The methods agree on the sign. They span 0.039, or 23% of their mean size.", "sites": [{"height_ang": -2.31, "segregation_energy_eV": {"r2SCAN": -0.194, "PBEsol": -0.171, "RPBE": -0.155}, "r2SCAN": {"neighbours_ang": "3 Ti at 2.091, 3 Ti at 2.100", "segregation_on_the_coarser_mesh_eV": -0.184}}, {"height_ang": -4.68, "segregation_energy_eV": {"r2SCAN": -0.036}, "r2SCAN": {"neighbours_ang": "6 Ti at 2.086", "segregation_on_the_coarser_mesh_eV": -0.035}}, {"height_ang": 11.64, "role": "the reference", "stands_at_eV": 0.0, "r2SCAN": {"neighbours_ang": "6 Ti at 2.084"}}], "relaxation_volume_at_the_reference_from_the_cell's_pressure_r2SCAN_ang3": 7.0, "clean_fault_r2SCAN": {"energy_mJ_per_m2": 343, "expansion_along_the_normal_ang": 0.08, "volume_for_each_site_ang3": 17.38}, "perfect_crystal_r2SCAN": {"space_group": "P6_3/mmc (194)", "unstrained_cell_to_which_the_indices_refer": {"a_ang": 2.936, "b_ang": 2.936, "c_ang": 4.639, "alpha": 90.0, "beta": 90.0, "gamma": 120.0}, "bulk_modulus_at_fixed_shape_and_sites_GPa": 117}, "structures_r2SCAN": {"about": "The atoms are those nearest the guest, in Å from it, with z along the fault's normal.", "cell_ang": [[8.808, -5.085, 0.0], [0.0, 10.17, 0.0], [-1.468, -0.848, 23.278]], "at_a_height_of_-2.31_ang": ["C 0.000 0.000 0.000", "Ti 1.468 0.847 -1.223", "Ti 0.000 -1.695 -1.224", "Ti -1.468 0.847 -1.224", "Ti -1.499 -0.866 1.189", "Ti -0.002 1.730 1.190", "Ti 1.498 -0.867 1.190", "Ti 0.001 0.001 3.636", "Ti -2.975 -1.718 -1.238", "Ti 2.975 -1.718 -1.241", "Ti 0.000 3.435 -1.241", "Ti 3.005 1.735 1.177", "Ti -0.002 -3.471 1.176", "Ti -3.007 1.734 1.176", "Ti 0.004 1.703 -3.538", "Ti 1.477 -0.848 -3.538", "Ti -1.483 -0.856 -3.539", "Ti -1.454 -2.546 3.488", "Ti -2.933 0.014 3.488", "Ti 1.479 2.535 3.488", "Ti 2.935 0.014 3.488", "Ti 1.456 -2.547 3.488", "Ti -1.478 2.534 3.488", "Ti -1.458 4.233 1.140", "Ti 2.937 -3.379 1.140", "Ti -2.939 -3.381 1.141", "Ti -4.397 -0.855 1.141", "Ti 2.927 3.396 -1.213", "Ti 4.404 0.837 -1.213", "Ti 1.476 -4.234 -1.209"], "at_the_reference": ["C 0.000 0.000 0.000", "Ti -1.468 -0.847 1.213", "Ti 1.468 0.847 -1.213", "Ti -0.001 1.695 1.213", "Ti 1.467 -0.848 1.213", "Ti 0.001 -1.695 -1.213", "Ti -1.467 0.848 -1.213", "Ti 2.958 1.708 1.201", "Ti -2.958 -1.708 -1.201", "Ti 0.000 -3.416 1.201", "Ti 2.959 -1.708 -1.201", "Ti -2.959 1.708 1.201", "Ti 0.000 3.416 -1.201", "Ti 1.482 0.855 3.502", "Ti -1.482 -0.855 -3.502", "Ti -0.001 -1.711 3.502", "Ti 1.483 -0.855 -3.502", "Ti -1.483 0.855 3.502", "Ti 0.001 1.711 -3.502", "Ti 2.937 3.393 -1.167", "Ti 4.407 0.847 -1.167", "Ti -2.937 -3.393 1.167", "Ti -1.470 4.240 1.166", "Ti 1.470 -4.240 -1.166", "Ti 2.937 -3.393 1.166", "Ti -2.937 3.393 -1.166", "Ti -4.407 -0.847 1.167", "Ti 2.957 1.707 -3.494", "Ti -2.957 -1.707 3.494", "Ti 0.000 -3.414 -3.494"]}, "notes_on_the_results": {"doubts": ["From 1 of the 4 starts whole atomic planes slid, which moved or undid the fault. This cell's dense sheet of guests can bring that about, but a lone guest couldn't, so what slid is left out."]}, "run_times": ["r²SCAN relaxation of the perfect crystal, in the DFT code (2 atoms): 17 s on 8 vCPUs (AMD EPYC).", "r²SCAN relaxation of a fault, with single points of it and of the perfect crystal, in the DFT code (10 atoms): 127 s on 16 vCPUs (AMD EPYC).", "a search of a guest's sites and forms on the learned potential PET-MAD (120 atoms): 80 s on 16 vCPUs (AMD EPYC).", "r²SCAN runs of the wide cell without a guest, in the DFT code, 2 runs (120 atoms): 55 to 194 s each on 16 vCPUs (AMD EPYC).", "r²SCAN relaxation and single point of a guest at one site, in the DFT code, 4 runs (121 atoms): 816 to 1,681 s each on 32 vCPUs (AMD EPYC, Intel Xeon).", "PBEsol search for the perfect crystal's volume, in the DFT code (2 atoms): 5 s on 8 vCPUs (AMD EPYC).", "PBEsol single points on r²SCAN's structures, in the DFT code, 2 runs (121 atoms): 829 to 872 s each on 16 vCPUs (AMD EPYC 9755, Intel Xeon).", "RPBE search for the perfect crystal's volume, in the DFT code (2 atoms): 7 s on 8 vCPUs (AMD EPYC).", "RPBE single points on r²SCAN's structures, in the DFT code, 2 runs (121 atoms): 577 to 780 s each on 16 vCPUs (AMD EPYC 9755, Intel Xeon)."]}